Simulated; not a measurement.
{"formula": "Lu2Ge2O7", "space_group": "Fd-3m", "property": "infrared spectrum", "method": {"name": "r²SCAN, from the harmonic vibrations at Γ and the Born charges", "program": "dft", "known_error": "In our tests of r²SCAN on 200 measured infrared and Raman lines of 41 crystals, half of the frequencies were within 1.6% and nine in ten within 7%, soft ones worst, but no intensity was compared with a measurement."}, "notes": ["By symmetry, the optical modes are A1g + Eg + 4T2g, seen in Raman spectra alone; 7T1u, seen in infrared spectra alone; and 3A2u + 3Eu + 2T1g + 4T2u, seen in neither.", "Only a few kinds of bond are examined in naming a mode's motion, so it may also stretch others.", "The lines are at their harmonic, transverse frequencies. Stability away from Γ wasn't calculated. Intensities are areas, averaged over directions and for a mole of the formula as it's written. A relative one has the largest as 100, and is null where symmetry forbids the line. Only the main shares of the kinetic energy are given.", "The remaining notes are on the crystal's structure and ground state.", "The gap in r²SCAN is typically 20 to 30% too narrow, by our tests."], "structure": {"origin_choice": 2, "cell": {"a": 9.815}, "sites": [["Lu", "16c", 0, 0, 0], ["Ge", "16d", 0.5, 0.5, 0.5], ["O", "8a", 0.125, 0.125, 0.125], ["O", "48f", 0.4218, 0.125, 0.125]], "relaxed_in": "r²SCAN", "starting_structure": "a guess, made by putting other elements into another crystal's structure, and relaxing or resizing it with learned potentials"}, "values": {"infrared_active_lines": 7, "strongest_line_cm-1": 403, "its_intensity_km_per_mol": 5239, "total_intensity_km_per_mol": 8756, "highest_polar_longitudinal_frequency_cm-1": 718, "lines": [{"frequency_cm-1": 52, "symmetry": "T2u", "relative_intensity": null, "raman_active": false, "kinetic_energy": "Lu 100%"}, {"frequency_cm-1": 96, "symmetry": "Eu", "relative_intensity": null, "raman_active": false, "kinetic_energy": "Lu 92%"}, {"frequency_cm-1": 119, "symmetry": "T1u", "relative_intensity": 11, "raman_active": false, "kinetic_energy": "Lu 49%, Ge 35%, O 16%"}, {"frequency_cm-1": 142, "symmetry": "T1u", "relative_intensity": 0, "raman_active": false, "kinetic_energy": "Lu 80%"}, {"frequency_cm-1": 213, "symmetry": "T2u", "relative_intensity": null, "raman_active": false, "kinetic_energy": "Ge 89%"}, {"frequency_cm-1": 261, "symmetry": "Eu", "relative_intensity": null, "raman_active": false, "kinetic_energy": "O 48%, Ge 45%"}, {"frequency_cm-1": 262, "symmetry": "A2u", "relative_intensity": null, "raman_active": false, "kinetic_energy": "Lu 94%"}, {"frequency_cm-1": 269, "symmetry": "T1u", "relative_intensity": 31, "raman_active": false, "kinetic_energy": "Ge 60%, O 38%"}, {"frequency_cm-1": 284, "symmetry": "T1g", "relative_intensity": null, "raman_active": false, "kinetic_energy": "O 100%"}, {"frequency_cm-1": 337, "symmetry": "A2u", "relative_intensity": null, "raman_active": false, "kinetic_energy": "Ge 88%"}, {"frequency_cm-1": 339, "symmetry": "T2u", "relative_intensity": null, "raman_active": false, "kinetic_energy": "O 92%"}, {"frequency_cm-1": 351, "symmetry": "T2g", "relative_intensity": null, "raman_active": true, "kinetic_energy": "O 100%"}, {"frequency_cm-1": 397, "symmetry": "Eg", "relative_intensity": null, "raman_active": true, "kinetic_energy": "O 100%"}, {"frequency_cm-1": 403, "symmetry": "T1u", "relative_intensity": 100, "raman_active": false, "kinetic_energy": "Ge 54%, O 41%", "motion": "stretches Ge–O"}, {"frequency_cm-1": 408, "symmetry": "T1u", "relative_intensity": 9, "raman_active": false, "kinetic_energy": "O 93%"}, {"frequency_cm-1": 468, "symmetry": "Eu", "relative_intensity": null, "raman_active": false, "kinetic_energy": "O 51%, Ge 47%", "motion": "stretches Ge–O"}, {"frequency_cm-1": 490, "symmetry": "T1u", "relative_intensity": 0, "raman_active": false, "kinetic_energy": "O 91%"}, {"frequency_cm-1": 495, "symmetry": "T2g", "relative_intensity": null, "raman_active": true, "kinetic_energy": "O 100%"}, {"frequency_cm-1": 539, "symmetry": "T1g", "relative_intensity": null, "raman_active": false, "kinetic_energy": "O 100%", "motion": "stretches Ge–O"}, {"frequency_cm-1": 562, "symmetry": "A2u", "relative_intensity": null, "raman_active": false, "kinetic_energy": "O 93%"}, {"frequency_cm-1": 570, "symmetry": "A1g", "relative_intensity": null, "raman_active": true, "kinetic_energy": "O 100%"}, {"frequency_cm-1": 613, "symmetry": "T2g", "relative_intensity": null, "raman_active": true, "kinetic_energy": "O 100%"}, {"frequency_cm-1": 637, "symmetry": "T1u", "relative_intensity": 17, "raman_active": false, "kinetic_energy": "O 95%", "motion": "stretches Ge–O"}, {"frequency_cm-1": 733, "symmetry": "T2u", "relative_intensity": null, "raman_active": false, "kinetic_energy": "O 97%", "motion": "stretches Ge–O"}, {"frequency_cm-1": 783, "symmetry": "T2g", "relative_intensity": null, "raman_active": true, "kinetic_energy": "O 100%", "motion": "stretches Ge–O"}]}, "ground_state": {"method": "r²SCAN", "program": "dft", "energy_above_hull_meV_per_atom": 0, "magnetic_order": "none"}, "notes_on_the_results": {"notes": ["The Born charges, as means over directions and each element's atoms, are 3.84 for Lu, 4.19 for Ge and −2.29 for O. A flat surface's strongest phonon polariton, at which the permittivity is −1, lies at 690 cm⁻¹."]}, "run_times": {"this_property": ["r²SCAN DFPT Γ-point phonons, permittivity and Born charges with their ground state (22 atoms, 4×4×4 k-mesh, further k-points of its own for the field's response): 59 s on 16 vCPUs (AMD EPYC)."]}}